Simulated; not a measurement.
{"series": "Ordered monolayers: R–OH → RO* + H*; bare α-Al₂O₃(1-102); 2.74 molecules per nm²", "what_changes": "the tail", "about": "These values are gathered from the members' own records, and the series may have further members that aren't given here. A pair of members is compared in the methods that have both. The methods disagree on it if two put it in opposite orders, each by more than any stated margin, and it's otherwise too close to tell if one is within that margin. Signs are counted likewise. A percentage is null where the mean size is within the margin. Agreement between methods doesn't show that they're right.", "quantities": [{"quantity": "the energy of the equation, per molecule, in eV", "methods_and_checks": ["Plane-wave PAW DFT in VASP 6.6.1, at 0 K with no vibrations. rev-vdW-DF2 relaxed the structures, and r²SCAN+rVV10, optB88-vdW and BEEF-vdW are single points on those. These calculations missed our marks against measured monolayers, as their changes of work function are off by 69 to 87%, mostly too negative, and their energies are unchecked. A second, harder search of 55 random layers found a packing over 0.1 eV lower for 3 of them, by up to 0.3 eV (16%). It moved their changes of work function, which depend strongly on the packing, by about 0.14 eV (12%) on average, and by up to 1.6 eV."], "members": [{"member": "R = butyl", "note": "Protons moved as it relaxed. In each cell the molecules have given 1 to the face, where by the equation they give 2. The values are of the relaxed structure.", "rev-vdW-DF2": -2.1, "r²SCAN+rVV10": -2.21, "optB88-vdW": -2.3, "BEEF-vdW": -1.62}, {"member": "R = phenyl", "rev-vdW-DF2": -2.17, "r²SCAN+rVV10": -2.36, "optB88-vdW": -2.36, "BEEF-vdW": -1.71}, {"member": "R = octyl", "rev-vdW-DF2": -2.34, "r²SCAN+rVV10": -2.45, "optB88-vdW": -2.67, "BEEF-vdW": -1.92}, {"member": "R = 1H,1H,2H,2H-perfluorodecyl", "rev-vdW-DF2": -2.38, "r²SCAN+rVV10": -2.66, "optB88-vdW": -2.96, "BEEF-vdW": -2.22}, {"member": "R = dodecyl", "rev-vdW-DF2": -2.6, "r²SCAN+rVV10": -2.72, "optB88-vdW": -3.07, "BEEF-vdW": -2.09}, {"member": "R = octadecyl", "rev-vdW-DF2": -3.17, "r²SCAN+rVV10": -3.29, "optB88-vdW": -3.83, "BEEF-vdW": -2.6}], "agreement": {"margin": 0.1, "all methods": {"on_each_member's_sign": {"agree": 6, "disagree": 0}, "on_each_pair's_order": {"agree": 11, "disagree": 1, "too_close_to_tell": 3}}, "r²SCAN+rVV10 against rev-vdW-DF2": {"on_each_member's_sign": {"agree": 6, "disagree": 0}, "on_each_pair's_order": {"agree": 11, "disagree": 0, "too_close_to_tell": 4}, "mean_difference": -0.155, "mean_absolute_difference_as_percent_of_the_mean_size": 6.3, "mean_absolute_difference_in_changes_between_members_as_percent_of_their_mean_size": 16.3}, "optB88-vdW against rev-vdW-DF2": {"on_each_member's_sign": {"agree": 6, "disagree": 0}, "on_each_pair's_order": {"agree": 13, "disagree": 0, "too_close_to_tell": 2}, "mean_difference": -0.405, "mean_absolute_difference_as_percent_of_the_mean_size": 16.5, "mean_absolute_difference_in_changes_between_members_as_percent_of_their_mean_size": 54.3}, "BEEF-vdW against rev-vdW-DF2": {"on_each_member's_sign": {"agree": 6, "disagree": 0}, "on_each_pair's_order": {"agree": 12, "disagree": 1, "too_close_to_tell": 2}, "mean_difference": 0.433, "mean_absolute_difference_as_percent_of_the_mean_size": 17.6, "mean_absolute_difference_in_changes_between_members_as_percent_of_their_mean_size": 35.0}}}, {"quantity": "the change of work function, in eV", "methods_and_checks": ["Plane-wave PAW DFT in VASP 6.6.1, at 0 K with no vibrations. rev-vdW-DF2 relaxed the structures, and r²SCAN+rVV10, optB88-vdW and BEEF-vdW are single points on those. These calculations missed our marks against measured monolayers, as their changes of work function are off by 69 to 87%, mostly too negative, and their energies are unchecked. A second, harder search of 55 random layers found a packing over 0.1 eV lower for 3 of them, by up to 0.3 eV (16%). It moved their changes of work function, which depend strongly on the packing, by about 0.14 eV (12%) on average, and by up to 1.6 eV."], "members": [{"member": "R = butyl", "note": "Protons moved as it relaxed. In each cell the molecules have given 1 to the face, where by the equation they give 2. The values are of the relaxed structure.", "rev-vdW-DF2": -1.32, "r²SCAN+rVV10": -1.31, "optB88-vdW": -1.32, "BEEF-vdW": -1.26}, {"member": "R = phenyl", "rev-vdW-DF2": -0.43, "r²SCAN+rVV10": -0.39, "optB88-vdW": -0.43, "BEEF-vdW": -0.36}, {"member": "R = octyl", "rev-vdW-DF2": -0.54, "r²SCAN+rVV10": -0.49, "optB88-vdW": -0.53, "BEEF-vdW": -0.46}, {"member": "R = 1H,1H,2H,2H-perfluorodecyl", "rev-vdW-DF2": 0.29, "r²SCAN+rVV10": 0.34, "optB88-vdW": 0.29, "BEEF-vdW": 0.36}, {"member": "R = dodecyl", "rev-vdW-DF2": -0.69, "r²SCAN+rVV10": -0.65, "optB88-vdW": -0.69, "BEEF-vdW": -0.62}, {"member": "R = octadecyl", "rev-vdW-DF2": -0.61, "r²SCAN+rVV10": -0.57, "optB88-vdW": -0.61, "BEEF-vdW": -0.54}], "agreement": {"margin": 0.3, "all methods": {"on_each_member's_sign": {"agree": 5, "disagree": 0, "too_close_to_tell": 1}, "on_each_pair's_order": {"agree": 9, "disagree": 0, "too_close_to_tell": 6}}, "r²SCAN+rVV10 against rev-vdW-DF2": {"on_each_member's_sign": {"agree": 5, "disagree": 0, "too_close_to_tell": 1}, "on_each_pair's_order": {"agree": 9, "disagree": 0, "too_close_to_tell": 6}, "mean_difference": 0.0383, "mean_absolute_difference_as_percent_of_the_mean_size": 5.9, "mean_absolute_difference_in_changes_between_members_as_percent_of_their_mean_size": 2.6}, "optB88-vdW against rev-vdW-DF2": {"on_each_member's_sign": {"agree": 5, "disagree": 0, "too_close_to_tell": 1}, "on_each_pair's_order": {"agree": 9, "disagree": 0, "too_close_to_tell": 6}, "mean_difference": 0.00167, "mean_absolute_difference_as_percent_of_the_mean_size": 0.3, "mean_absolute_difference_in_changes_between_members_as_percent_of_their_mean_size": 0.6}, "BEEF-vdW against rev-vdW-DF2": {"on_each_member's_sign": {"agree": 5, "disagree": 0, "too_close_to_tell": 1}, "on_each_pair's_order": {"agree": 9, "disagree": 0, "too_close_to_tell": 6}, "mean_difference": 0.07, "mean_absolute_difference_as_percent_of_the_mean_size": 10.8, "mean_absolute_difference_in_changes_between_members_as_percent_of_their_mean_size": 1.1}}}]}